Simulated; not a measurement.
{"property": "local vibrational modes of a defect", "host": "bixbyite Y₂O₃", "formula": "Y2O3", "defect": "Al on a site of Y", "symbol": "Al_Y", "charge": "0", "space_group_of_the_host": "Ia-3", "series": ["Local modes of an atom on a site of Y in bixbyite Y₂O₃", "Local modes of Al_Y in bixbyite Y₂O₃, by charge", "Local modes of Al_Y(0) across hosts"], "method": "Every value is calculated by DFT, and not measured, in the plane-wave PAW program VASP 6.6.1, and is in the meta-GGA r²SCAN unless it's under another method's name. The cell has 80 sites, on the lattice of r²SCAN in our DFT code, with one mean-value k-point, a cutoff of 500 eV and the PAW files Al, O_GW_new and Y_sv. Each run began with a rough one in PBEsol. The form and spin that it starts from were the lowest at this charge in HSE06, in a search of many sites, shapes and spins in our DFT code, on an earlier build, in which this charge is stable for some Fermi levels. That leaves out states whose carrier spreads into the host's bands. Such a search misses a lower form in about 4% of cases. r²SCAN relaxed that start, and moved the light atom (Al#1) by ±0.02 Å along three axes. The other force constants began as the perfect supercell's in r²SCAN, with guessed springs for new bonds. Those that a local mode needs were then calculated, by further moves along it, until at least 95% of it lay along calculated moves. That analysis is by our own code. To compare methods, the screened hybrid HSE06 and the GGAs PBEsol and RPBE were each set to relax the defect in that cell, and to move it there along the highest of those modes, up to three (only the highest of a degenerate set), allowing for a small change in their shape. All keep that one lattice. Each method's own would change its values. There is no dispersion term, spin–orbit coupling, temperature or zero-point expansion of the lattice.", "lab_check": "For modes of heavier atoms, r²SCAN passed a check against 45 measured lines in semiconductors, with none in an oxide. It found no mode for one. Its harmonic values of the rest were 2.0% off on average and 9% at worst, and its changes between defects in one host were 8% off, with the right sign in 269 of the 270 that were over 3%. HSE06 was about 2% off, and PBEsol and RPBE 3 to 4% too low. Over both H and heavier atoms, 45 isotope shifts were 4.6% off. Most of the measured lines were read in abstracts, reviews and tables, and no mode in a gap of the host's bands was among them.", "known_error": "In 95 defects in oxides, nitrides and other crystals with wide gaps, a cell of about twice this size changed local modes by 0.5% on average and 2.6% at most, but for one that relaxed otherwise. A 2×2×2 k-mesh changed those of about 120 defects by 0.2% on average and 3% at most. Harder PAW files at 950 eV changed 115 defects' modes by 0.5% on average and 7% at most. Moving every atom changed three defects' by at most 0.2%. A mode near a band's edge can count as local in one cell and not in another, and one can be missed if it's weakly localised, above all in a gap, or if it lies mostly on a displaced neighbour. Under 1,000 cm⁻¹ HSE06's values, which come from its forces, are now and then rough. ", "definitions": "A local mode here lies outside the perfect crystal's phonon bands (over 1% above their top, or in a gap and 2.5% clear of them), and has at least 30% of its kinetic energy on the light atoms and their neighbours. The defect's other atoms may have modes of their own, which are given apart, and only where they were calculated and lie over 2% above the bands. The point group is that of the atoms within about 3 Å of the defect, to 0.05 Å. Modes that it makes degenerate are given as one, at their mean, since the cell's shape and its k-points can split them, and can lower the point group too. Wavenumbers are harmonic unless they're called anharmonic, and are for each element's commonest isotope. Whether a mode shows in infrared absorption or Raman scattering isn't calculated. A light atom's force constants and own wavenumbers are with every other atom held, along its three principal axes, and aren't lines of a spectrum. Its quartiles are those of the wavenumbers among which its kinetic energy along that axis is shared once all atoms move. Inside the host's bands these are rough, since they rest mostly on the perfect crystal's force constants, and are no sharp lines. A small v is a vacancy.", "structure_in_r²SCAN": {"shape": "One Al lies on a 6-fold site of Y, with 4 O at 1.85 to 1.89 Å.", "point_group": "C2", "atoms_Å": {"Al#1": "0.000 0.000 0.000", "O#2": "1.193 -0.958 1.038", "O#3": "1.193 0.958 -1.037", "O#4": "-0.849 1.141 1.248", "O#5": "-0.848 -1.143 -1.248", "O#6": "-1.673 1.688 -1.464", "O#7": "-1.675 -1.692 1.465"}, "largest_force_left_eV/Å": 0.004}, "electrons_in_r²SCAN": {"net_spin_μB": 0, "least_gap_within_one_spin_at_the_k_point_eV": 4.65, "energies_of_other_net_spins_above_it_unrelaxed_eV": {"2 μB": 4.72}}, "top_of_the_host's_phonon_bands_in_r²SCAN": "619 cm⁻¹, from the force constants of a perfect cell of 160 sites. Those lack the long-range field of the longest longitudinal optical waves, which may lie higher, or in a gap. Without that field a gap among the optical bands can also close, and a mode in it then isn't listed.", "local_modes": [{"r²SCAN_wavenumber_cm⁻¹": 634, "degeneracy": 1, "lies": "2% above the host's phonon bands, but so near them that the longest longitudinal optical waves, which the cell lacks, may reach it", "motion": "It's mostly a motion of other atoms, with under a tenth of its kinetic energy on Al#1.", "shares_of_its_kinetic_energy": {"O#3": 0.14, "O#2": 0.13, "O#6": 0.12, "O#7": 0.12, "Al#1": 0.08}, "moves_for_a_longest_of_1": {"Al#1": "-0.60 0.00 0.00", "O#2": "0.63 -0.51 0.58", "O#3": "0.64 0.50 -0.59", "O#4": "0.14 -0.07 0.16", "O#5": "0.14 0.07 -0.17", "O#6": "0.43 -0.17 -0.82", "O#7": "0.43 0.17 0.81"}, "changes_of_bonds_with_those_moves": {"Al#1–O#3": 1.39, "Al#1–O#2": 1.38, "Al#1–O#4": -0.27, "Al#1–O#5": -0.26}, "by_method_cm⁻¹": {"r²SCAN": 634, "HSE06": 631, "PBEsol": 606, "RPBE": 621}, "methods'_range_as_%_of_their_mean": 4.5}], "modes_above_the_bands_on_the_defect's_other_atoms": [{"r²SCAN_wavenumber_cm⁻¹": 644, "atom_with_the_largest_share": "O (21%), 2.8 Å from the nearest light atom, with Y at 2.16 Å, Y at 2.17 Å and Y at 2.18 Å"}], "light_atoms_in_r²SCAN": [{"atom": "Al#1", "neighbours_Å": {"O#3": 1.849, "O#2": 1.849, "O#4": 1.892, "O#5": 1.893}, "principal_axes": [{"axis": "-0.03 0.21 0.98", "force_constant_eV/Å²": 17.3, "own_wavenumber_cm⁻¹": 418, "quartiles_cm⁻¹": [270, 450, 490]}, {"axis": "1.00 0.04 0.02", "force_constant_eV/Å²": 16.4, "own_wavenumber_cm⁻¹": 406, "quartiles_cm⁻¹": [250, 400, 480]}, {"axis": "-0.03 0.98 -0.21", "force_constant_eV/Å²": 15.7, "own_wavenumber_cm⁻¹": 398, "quartiles_cm⁻¹": [220, 370, 490]}]}], "bonds_by_method_Å": {"mean from Al#1 to O#3, O#2, O#4 and O#5": {"r²SCAN": 1.871, "HSE06": 1.875, "PBEsol": 1.891, "RPBE": 1.886}}, "host_crystal": {"primitive_cell_Å": ["5.3045 5.3045 5.3045", "5.3045 -5.3045 -5.3045", "-5.3045 5.3045 -5.3045"], "supercell_matrices": {"80 sites": [[1, 0, 1], [0, 1, 1], [-1, -1, 0]]}}, "run_times": ["r²SCAN relaxation, force constants and local modes, in VASP, in the small cell (80 atoms): 3,856 s on 16 vCPUs (AMD EPYC).", "HSE06 relaxation and displacements, in VASP, in the small cell (80 atoms): 1,954 s on 32 vCPUs (AMD EPYC).", "PBEsol relaxation and displacements, in VASP, in the small cell (80 atoms): 684 s on 16 vCPUs (Intel Xeon).", "RPBE relaxation and displacements, in VASP, in the small cell (80 atoms): 481 s on 16 vCPUs (AMD EPYC).", "r²SCAN single point at another spin, in VASP, in the small cell (80 atoms): 365 s on 16 vCPUs (AMD EPYC)."]}